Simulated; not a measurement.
{"formula": "CoAl2S4", "space_group": "Fd-3m", "property": "effective masses", "method": {"name": "r²SCAN without spin–orbit coupling or phonons, as the bare bands' conductivity masses, averaged over each edge's carriers at 300 K", "program": "The DFT code and BoltzTraP2 26.3.1", "known_error": "We have no test on magnets, whose masses depend strongly on the functional."}, "notes": ["The distance to the next band is the least at one k-point, among the states within 0.1 eV of the edge.", "The masses are averaged over magnetic domains.", "The moments are held in their order, which a real crystal may have lost at 300 K. Another order, even of nearly the same energy, can halve or double a heavy mass.", "The remaining notes are on the crystal's structure and ground state.", "r²SCAN can choose the wrong magnetic order, or give one to a crystal that really has none."], "caution": "Some of these results are doubtful; see the notes after them.", "structure": {"origin_choice": 2, "cell": {"a": 9.968}, "sites": [["Co", "8a", 0.125, 0.125, 0.125], ["Al", "16d", 0.5, 0.5, 0.5], ["S", "32e", 0.2582, 0.2582, 0.2582]], "relaxed_in": "r²SCAN", "starting_structure": "a guess, made by putting other elements into another crystal's structure, and relaxing or resizing it with learned potentials"}, "values": {"electron_mass_mₑ": 1.5, "electron_density_of_states_mass_mₑ": 2.0, "effective_density_of_conduction_states_at_300_K_per_cm3": 6.8e+19, "distance_to_the_next_conduction_band_of_its_spin_eV": 0.0, "hole_mass_mₑ": 0.76, "hole_density_of_states_mass_mₑ": 1.1, "effective_density_of_valence_states_at_300_K_per_cm3": 2.7e+19, "distance_to_the_next_valence_band_of_its_spin_eV": 0.2}, "ground_state": {"method": "r²SCAN", "program": "dft", "energy_above_hull_meV_per_atom": 0, "magnetic_order": "antiferromagnetic"}, "notes_on_the_results": {"notes": ["The gap of these bands, 1.21 eV, is well under HSE06's, 2.37, but HSE06 can overstate the gaps of such compounds, so either may be the nearer.", "The magnetic cell is twice as large as the crystal's primitive cell. That folds the bands, so the next band can be the same one, brought from another wavevector.", "The remaining notes are on the crystal's structure and ground state.", "Without a U, the gap in r²SCAN of a compound with moments on an open d shell can be several times too narrow."]}, "run_times": {"this_property": ["r²SCAN single point with band energies, 6 runs (28 atoms, 96 k-points, spin-polarised): from 25 s (bands at 32 k-points) to 80 s (bands at 320 k-points) on 16 vCPUs (AMD EPYC), summing to 5.4 min.", "BoltzTraP2, band interpolation and Boltzmann transport (28 atoms, 20 bands, 529 irreducible k-points): 16 s on 4 vCPUs (AMD EPYC).", "Together these used 87 vCPU-minutes."]}}